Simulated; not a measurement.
{"material": "Fd-3m PrMg₂(110) on I-42d SiO₂(100)", "family": "metals on semiconductors and insulators", "design": {"substrate": "SiO2 I-42d", "film": "PrMg2", "fit": 1}, "method": "One abrupt interface between two stoichiometric slabs in vacuum, at 0 K, with the film strained to the substrate. Indices are on the axes of each space group's standard setting. Each crystal was relaxed beforehand in r²SCAN+rVV10 in VASP. The learned potential PET-MAD ranked its faces and endings, and with D3 chose the arrangement, and but for magnetic metals and some other magnets set the film's thinning and inner displacements and each slab's far face, which DFT holds as they are. r²SCAN+rVV10 in our DFT code (PAW, 480 eV, dipole correction) relaxed up to 6 Å on each side of the interface, and the same atoms of each slab alone, for up to three pairs of endings. The values are those of the pair with the highest work of separation less the cost of its two cuts, which is the potential's less what the bare slabs gain in DFT. That pair's bare substrate is then looked up in a table, made once beforehand, of the slabs that this library's calculations relaxed for the same cut of that face. The lowest in the same cell and on the same k-mesh is taken, unless one on another mesh, or in a smaller cell that tiles this one, is clearly lower. Any with more paired anions is passed over. The table's slab is run as it stands, in this cell and on this k-mesh, and here it's 1.06 J/m² lower than the search's own. So the work of separation, the substrate's bare levels and the dipole are that slab's. The bare film is the search's own, and may not be its lowest. The field that carries the joined cell's band edges to the interface is still fitted with the search's own slab. Band edges are those of the unstrained bulk crystals in HSE06, plus any spin–orbit shift, lined up by the atoms' potentials in each slab's middle, and followed to the interface along any field there.", "check_against_measurements": {"summary": "The barriers were compared with published measurements on 249 pairs, whatever face was measured and with a pair's two barriers related by its measured gap, and were 0.45 eV off for electrons and 0.53 for holes (root mean square), with the largest misses on wide gaps. Their differences between two substrates under one metal beat predicting none, though for electrons only narrowly without the gaps of over 5 eV, but those between two metals on one substrate didn't: they were 0.44 eV off against 0.38, though 70% of those measured at 0.2 eV or more had the right sign. The works were compared with those of 62 pairs, mostly from liquid drops on ceramics or glass and then raised by 28% (the median by which the solid metals' calculated surface energies exceed their liquids' measured surface tensions), and were 0.76 J/m² too high on average, most of all on nitrides, SiC and diamond, and their differences were worse than predicting none (1.04 against 0.54 J/m²). The dipole is unchecked. Where two metals' barriers were calculated to differ by 0.65 eV or more, the measured difference was typically a third of that, so a ranking of metals is the calculation's, and may not hold in real contacts. The 25 electron barriers that were calculated at 0.6 eV or less, with 1.5 eV or more for holes, were 0.5 eV too low on average. About a fifth of the library was added after this comparison: most of its magnets, ordered alloys and semimetals, every crystal of over 24 atoms, and those with Pr, Nd or a noble gas. Eleven electron barriers with those metals, seven of them Cr's, were then 0.77 eV off, or 0.43 without Cr on BN, which was 2.2 eV too low. Three more were stopped unfinished.", "properties": {"electron barrier": {"bar": "missed, with an error in a change of substrate of 0.63 eV, against a bar of 0.40 and 1.31 for predicting no change", "least_change_taken_as_resolved": "0.65 eV"}, "hole barrier": {"bar": "missed, with an error in a change of substrate of 0.80 eV, against a bar of 0.40 and 1.71 for predicting no change", "least_change_taken_as_resolved": "0.8 eV"}}, "failed": {"a barrier's change between two metals on one substrate": "an error of 0.44 eV, against a bar of 0.40 and 0.38 for predicting no change", "work of separation": "an error in a change of 1.04 J/m², against a bar of 0.45 and 0.54 for predicting no change"}}, "known_limit": "Against measurements of liquid metals on crystals with a gap, this method's works of separation did worse than predicting no change. They are those of ideal, clean faces, and can be many times the measured ones, above all on diamond, SiC and nitrides. Our DFT code often warns that a k-mesh, which is shifted off Γ, lacks the crystal's symmetry. For 107 bulk crystals with that warning, the HSE06 gaps were within 0.1 eV of VASP's. Its effect on the slabs is untested.", "warnings": ["The 4f electrons of Pr are held in the core, as for a trivalent atom, by pslibrary's PAW files with an added f projector that was set by agreement with VASP.", "Nothing tests how far the two crystals would react in time, or whether this interface could be grown. Other faces, endings or oxygen contents can give very different values."], "caution": "Some of these results are doubtful; see the notes after them.", "substrate": {"formula": "SiO2", "space_group": "I-42d", "lattice_lengths_A": [4.886, 4.886, 7.298], "face": "(100)", "cells_in_the_ending": 1, "outer_planes_before_relaxing": "O, O at 0.7 Å, Si₂ at 1.2 Å, O at 1.7 Å (the cut goes through a plane of O₂, and leaves it partly filled, with O)", "on_the_relaxed_bare_face": "each element's outermost atom lies at a depth of 0.0 Å for O and 1.2 Å for Si", "hse06_gap_eV": 7.83, "r2scan_rvv10_gap_without_spin_orbit_coupling_eV": 6.53, "spin_orbit_coupling_included": false, "bare_ionisation_energy_eV": 9.82, "bare_electron_affinity_eV": 1.99}, "film": {"formula": "PrMg2", "space_group": "Fd-3m", "lattice_lengths_A": [8.689, 8.689, 8.689], "face": "(110)", "cells_in_the_ending": 1, "outer_planes_before_relaxing": "Pr₂Mg₂, Mg₂ at 1.5 Å", "on_the_relaxed_bare_face": "each element's outermost atom lies at a depth of 0.0 Å for Mg and 0.1 Å for Pr", "note": "The lattice lengths are the unstrained crystal's, and the bare levels the strained film's.", "bare_work_function_eV": 3.22}, "fit": "2 cells of PrMg₂(110) on 3 of SiO₂(100), with [001] along [011], in 107.0 Å² and 192 atoms; the film is strained by +2.9% and −2.6% in the plane and +0.3% along its normal", "values": {"electron_barrier_eV": 2.55, "hole_barrier_eV": 5.27, "work_of_separation_J_per_m2": 1.63, "shortest_distance_across_A": 1.98, "interface_dipole_eV": -1.33}, "standard_errors": {}, "definitions": {"electron_barrier_eV": "The substrate's conduction edge less the Fermi level.", "hole_barrier_eV": "The Fermi level less the substrate's valence edge.", "work_of_separation_J_per_m2": "The energy to part the interface into two relaxed slabs, with the film still strained.", "shortest_distance_across_A": "The shortest distance between an atom of the substrate and one of the film.", "interface_dipole_eV": "How far joining raises the film's levels against the substrate's, from where a common vacuum level puts them."}, "search": ["the learned potential PET-MAD, with D3's dispersion, relaxed 32 placings of 3 pairs of endings, and has a work of separation of 2.75 J/m² for this one, against its own bare slabs", "SiO₂ ends, before relaxing and in one cell of its face, in O, O at 0.7 Å, Si₂ at 1.2 Å, O at 1.7 Å (the cut goes through a plane of O₂, and leaves it partly filled, with O)", "PrMg₂ ends, before relaxing and in one cell of its face, in Pr₂Mg₂, Mg₂ at 1.5 Å", "the potential has no spin, and was given La in place of Pr"], "other_endings": ["with PrMg₂ ending in Mg, Pr₂Mg₂ at 1.5 Å (the cut goes through a plane of Mg₂, and leaves it partly filled, with Mg), the search's own cells rank 0.19 J/m² behind in the same DFT, and that pair was taken no further", "with PrMg₂ ending in Mg₂, Pr₂Mg₂ at 1.5 Å, the search's own cells rank 0.21 J/m² behind in the same DFT, and that pair was taken no further"], "bonding": "shortest distance across 1.98 Å (Mg–O, the film's atom first); contacts within 1.17 times their covalent radii and 0.7 Å of both atoms' shortest: Mg–O 1.9 per nm² at 1.98–2.11 Å, Pr–O 6.5 per nm² at 2.31–2.54 Å, Mg–Si 1.9 per nm² at 2.75–2.80 Å, Pr–Si 0.9 per nm² at 3.10 Å", "structure": {"cell_A": [[4.886, 7.298, 0.0], [-9.771, 7.298, 0.0], [0.0, 0.0, 44.8]], "symbols": "O O Si Si O O O O Si Si O O O O Si Si O O O O Si Si O O O O Si Si O O O O Si Si O O O O Si Si O O O O Si Si O O O O Si Si O O O O Si Si O O O O Si Si O O O O Si Si O O O O Si Si O O O O Si Si O O O O Si Si O O O O Si Si O O O O Si Si O O O O Si Si O O O O Si Si O O O O Si Si O O O O Si Si O O O O Si Si O O O O Si Si O O O O Si Si O O Mg Mg Pr Pr Mg Mg Mg Mg Pr Pr Mg Mg Mg Mg Pr Pr Mg Mg Mg Mg Pr Pr Mg Mg Mg Mg Pr Pr Mg Mg Mg Mg Pr Pr Mg Mg Mg Mg Pr Pr Mg Mg Mg Mg Pr Pr Mg Mg", "substrate_atoms": 144, "positions_from_the_learned_potential_A": [[-0.8, 8.05, 6.73], [-3.82, 10.04, 7.4], [-5.05, 8.93, 7.78], [-2.72, 10.58, 8.36], [-1.26, 10.05, 8.51], [-3.02, 11.89, 9.18], [-4.34, 8.31, 9.16], [-6.03, 6.36, 9.84], [-7.28, 5.53, 10.39], [-4.84, 7.34, 10.35], [-8.48, 6.47, 10.88], [-0.53, 8.21, 11.59], [-1.92, 11.85, 11.58], [-3.66, 10.03, 12.29], [-0.0, 9.12, 12.81], [-2.44, 10.95, 12.81], [-1.22, 10.03, 13.34], [-2.97, 11.86, 14.04], [-4.36, 8.21, 14.04], [-6.11, 6.39, 14.73], [-2.44, 12.77, 15.26], [-4.89, 7.3, 15.26], [-3.66, 13.68, 15.78], [-0.53, 8.21, 16.48], [-1.92, 11.86, 16.48], [-3.66, 10.03, 17.17], [-0.0, 9.12, 17.7], [-2.44, 10.95, 17.7], [-1.22, 10.03, 18.23], [-2.97, 11.86, 18.92], [-4.36, 8.21, 18.92], [-6.11, 6.39, 19.62], [-2.44, 12.77, 20.14], [-4.89, 7.3, 20.14], [-8.55, 6.39, 20.69], [-0.5, 8.23, 21.38], [-1.87, 11.92, 21.4], [-3.69, 10.23, 22.07], [0.01, 9.16, 22.58], [-2.41, 11.03, 22.62], [-1.24, 10.04, 23.13], [-2.85, 11.97, 23.89], [-4.25, 8.41, 23.81], [-6.24, 6.83, 24.38], [-7.19, 5.69, 25.01], [-4.99, 7.68, 25.08], [-8.53, 6.43, 25.73], [-6.4, 4.93, 26.21], [-5.68, 8.05, 6.73], [1.07, 2.74, 7.4], [-0.17, 1.63, 7.78], [2.17, 3.28, 8.36], [-6.15, 10.05, 8.51], [1.86, 4.59, 9.18], [0.54, 1.02, 9.16], [3.74, 6.36, 9.84], [2.49, 5.53, 10.39], [-9.73, 7.34, 10.35], [1.29, 6.47, 10.88], [-5.41, 8.21, 11.59], [2.97, 4.55, 11.58], [1.22, 2.74, 12.29], [-4.89, 9.12, 12.81], [-7.33, 10.95, 12.81], [-6.11, 10.03, 13.34], [1.92, 4.56, 14.04], [0.53, 0.91, 14.04], [3.66, 6.39, 14.73], [2.44, 5.47, 15.26], [0.0, 0.0, 15.26], [1.22, 6.39, 15.78], [-5.41, 8.21, 16.48], [2.97, 4.56, 16.48], [1.22, 2.74, 17.17], [-4.89, 9.12, 17.7], [-7.33, 10.95, 17.7], [-6.11, 10.03, 18.23], [1.92, 4.56, 18.92], [0.53, 0.91, 18.92], [3.66, 6.39, 19.62], [2.44, 5.47, 20.14], [0.0, 0.0, 20.14], [1.23, 6.4, 20.68], [-5.36, 8.26, 21.37], [2.83, 4.49, 21.38], [1.23, 2.46, 22.28], [-4.86, 9.23, 22.56], [2.37, 3.56, 22.61], [-6.11, 10.07, 23.16], [1.78, 4.47, 23.83], [0.14, 0.51, 23.81], [-5.95, 12.89, 25.1], [2.26, 5.1, 25.22], [4.61, 7.08, 25.22], [1.4, 6.48, 25.59], [1.87, 4.1, 26.48], [-0.8, 0.76, 6.73], [1.07, 10.04, 7.4], [-0.17, 8.93, 7.78], [-2.72, 3.28, 8.36], [-1.26, 2.75, 8.51], [-3.02, 4.59, 9.18], [0.54, 8.31, 9.16], [-1.14, 6.36, 9.84], [-2.4, 5.53, 10.39], [0.04, 7.34, 10.35], [-3.59, 6.47, 10.88], [-0.53, 0.91, 11.59], [-1.92, 4.55, 11.58], [1.22, 10.03, 12.29], [-0.0, 1.82, 12.81], [-2.44, 3.65, 12.81], [-1.22, 2.74, 13.34], [-2.97, 4.56, 14.04], [0.53, 8.21, 14.04], [-1.22, 6.39, 14.73], [-2.44, 5.47, 15.26], [-0.0, 7.3, 15.26], [-3.66, 6.39, 15.78], [-0.53, 0.91, 16.48], [-1.92, 4.56, 16.48], [1.22, 10.03, 17.17], [-0.0, 1.82, 17.7], [-2.44, 3.65, 17.7], [-1.22, 2.74, 18.23], [-2.97, 4.56, 18.92], [0.53, 8.21, 18.92], [-1.22, 6.39, 19.62], [-2.44, 5.47, 20.14], [-0.0, 7.3, 20.14], [-3.67, 6.37, 20.7], [-0.61, 0.89, 21.35], [-1.84, 4.53, 21.32], [-3.68, 2.83, 22.1], [-0.11, 1.65, 22.66], [-2.38, 3.66, 22.55], [-1.24, 2.68, 23.16], [-2.78, 4.7, 23.73], [0.6, 8.26, 23.8], [-1.08, 6.53, 24.8], [-2.44, 5.65, 24.95], [0.14, 7.62, 25.22], [-3.81, 6.46, 25.31], [-2.24, 4.83, 26.35], [2.82, 4.56, 38.07], [-2.31, 2.52, 38.07], [4.45, 7.21, 36.56], [0.95, 7.17, 36.57], [-2.19, 5.37, 36.66], [0.26, 3.55, 36.61], [-2.2, 2.63, 35.05], [2.72, 4.46, 35.05], [-0.39, 5.39, 33.55], [0.91, 1.71, 33.55], [2.7, 7.2, 33.51], [0.26, 9.02, 33.51], [2.69, 4.45, 31.97], [-2.14, 2.65, 31.99], [4.41, 7.22, 30.37], [1.04, 7.21, 30.43], [-2.16, 5.37, 30.47], [0.28, 3.57, 30.34], [-2.15, 2.68, 28.92], [2.74, 4.54, 28.78], [-0.24, 5.38, 27.36], [1.13, 1.79, 27.13], [2.83, 7.5, 27.29], [0.19, 8.98, 27.57], [-2.06, 8.21, 38.07], [-7.19, 6.17, 38.07], [-0.44, 10.86, 36.56], [-3.94, 10.82, 36.57], [-7.08, 9.02, 36.66], [-4.63, 7.2, 36.61], [-7.09, 6.28, 35.05], [-2.17, 8.11, 35.05], [-5.28, 9.04, 33.55], [-3.98, 5.36, 33.55], [-2.18, 10.85, 33.51], [-4.63, 12.67, 33.51], [-2.17, 8.1, 32.01], [-7.09, 6.3, 32.04], [-0.34, 10.83, 30.46], [-4.05, 10.8, 30.19], [-7.11, 9.09, 30.4], [-4.63, 7.19, 30.51], [-7.12, 6.42, 29.11], [-2.17, 8.05, 29.01], [-5.04, 9.2, 27.74], [-4.32, 5.32, 27.44], [-2.17, 10.87, 27.5], [-4.49, 12.78, 27.47]], "relaxed_positions_A": [[-0.8, 8.05, 6.73], [-3.82, 10.04, 7.4], [-5.05, 8.93, 7.78], [-2.72, 10.58, 8.36], [-1.26, 10.05, 8.51], [-3.02, 11.89, 9.18], [-4.34, 8.31, 9.16], [-6.03, 6.36, 9.84], [-7.28, 5.53, 10.39], [-4.84, 7.34, 10.35], [-8.48, 6.47, 10.88], [-0.53, 8.21, 11.59], [-1.92, 11.85, 11.58], [-3.66, 10.03, 12.29], [0.0, 9.12, 12.81], [-2.44, 10.95, 12.81], [-1.22, 10.03, 13.34], [-2.97, 11.86, 14.04], [-4.36, 8.21, 14.04], [-6.11, 6.39, 14.73], [-2.44, 12.77, 15.26], [-4.89, 7.3, 15.26], [-3.66, 13.68, 15.78], [-0.53, 8.21, 16.48], [-1.92, 11.86, 16.48], [-3.66, 10.03, 17.17], [0.0, 9.12, 17.7], [-2.44, 10.95, 17.7], [-1.22, 10.03, 18.23], [-2.97, 11.86, 18.92], [-4.36, 8.21, 18.92], [-6.11, 6.39, 19.62], [-2.44, 12.77, 20.14], [-4.89, 7.3, 20.14], [-8.55, 6.39, 20.67], [-0.47, 8.26, 21.36], [-1.89, 11.91, 21.38], [-3.63, 10.11, 22.04], [0.06, 9.18, 22.57], [-2.4, 10.98, 22.6], [-1.18, 10.06, 23.11], [-2.88, 11.86, 23.87], [-4.37, 8.31, 23.81], [-6.47, 6.81, 24.41], [-7.29, 5.57, 25.05], [-5.16, 7.6, 25.07], [-8.72, 6.13, 25.71], [-6.46, 4.86, 26.24], [-5.68, 8.05, 6.73], [1.07, 2.74, 7.4], [-0.17, 1.63, 7.78], [2.17, 3.28, 8.36], [-6.15, 10.05, 8.51], [1.86, 4.59, 9.18], [0.54, 1.02, 9.16], [3.74, 6.36, 9.84], [2.49, 5.53, 10.39], [-9.73, 7.34, 10.35], [1.29, 6.47, 10.88], [-5.41, 8.21, 11.59], [2.97, 4.55, 11.58], [1.22, 2.74, 12.29], [-4.89, 9.12, 12.81], [-7.33, 10.95, 12.81], [-6.11, 10.03, 13.34], [1.92, 4.56, 14.04], [0.53, 0.91, 14.04], [3.66, 6.39, 14.73], [2.44, 5.47, 15.26], [0.0, 0.0, 15.26], [1.22, 6.39, 15.78], [-5.41, 8.21, 16.48], [2.97, 4.56, 16.48], [1.22, 2.74, 17.17], [-4.89, 9.12, 17.7], [-7.33, 10.95, 17.7], [-6.11, 10.03, 18.23], [1.92, 4.56, 18.92], [0.53, 0.91, 18.92], [3.66, 6.39, 19.62], [2.44, 5.47, 20.14], [0.0, 0.0, 20.14], [1.23, 6.4, 20.67], [-5.38, 8.26, 21.35], [2.83, 4.47, 21.35], [1.29, 2.4, 22.29], [-4.86, 9.19, 22.56], [2.39, 3.55, 22.6], [-6.05, 10.12, 23.12], [1.79, 4.47, 23.78], [0.1, 0.53, 23.87], [-6.36, 13.28, 25.2], [1.99, 5.19, 25.2], [4.61, 7.16, 25.34], [0.76, 6.25, 25.41], [1.71, 4.17, 26.43], [-0.8, 0.76, 6.73], [1.07, 10.04, 7.4], [-0.17, 8.93, 7.78], [-2.72, 3.28, 8.36], [-1.26, 2.75, 8.51], [-3.02, 4.59, 9.18], [0.54, 8.31, 9.16], [-1.14, 6.36, 9.84], [-2.4, 5.53, 10.39], [0.04, 7.34, 10.35], [-3.59, 6.47, 10.88], [-0.53, 0.91, 11.59], [-1.92, 4.55, 11.58], [1.22, 10.03, 12.29], [0.0, 1.82, 12.81], [-2.44, 3.65, 12.81], [-1.22, 2.74, 13.34], [-2.97, 4.56, 14.04], [0.53, 8.21, 14.04], [-1.22, 6.39, 14.73], [-2.44, 5.47, 15.26], [0.0, 7.3, 15.26], [-3.66, 6.39, 15.78], [-0.53, 0.91, 16.48], [-1.92, 4.56, 16.48], [1.22, 10.03, 17.17], [0.0, 1.82, 17.7], [-2.44, 3.65, 17.7], [-1.22, 2.74, 18.23], [-2.97, 4.56, 18.92], [0.53, 8.21, 18.92], [-1.22, 6.39, 19.62], [-2.44, 5.47, 20.14], [0.0, 7.3, 20.14], [-3.67, 6.37, 20.68], [-0.59, 0.87, 21.36], [-1.83, 4.55, 21.32], [-3.64, 2.87, 22.09], [-0.08, 1.63, 22.69], [-2.34, 3.7, 22.59], [-1.19, 2.71, 23.14], [-2.7, 4.73, 23.77], [0.63, 8.3, 23.79], [-1.53, 7.05, 24.51], [-2.52, 5.84, 24.91], [-0.11, 7.69, 25.13], [-4.04, 6.32, 25.27], [-2.11, 5.18, 26.33], [2.98, 4.6, 38.24], [-2.15, 2.56, 38.25], [4.6, 7.25, 36.73], [1.1, 7.21, 36.74], [-2.04, 5.41, 36.83], [0.41, 3.59, 36.79], [-2.05, 2.67, 35.23], [2.87, 4.5, 35.23], [-0.24, 5.43, 33.72], [1.06, 1.75, 33.72], [2.86, 7.24, 33.68], [0.41, 9.06, 33.68], [2.87, 4.49, 32.17], [-2.01, 2.68, 32.14], [4.63, 7.25, 30.62], [1.1, 7.22, 30.64], [-2.05, 5.39, 30.63], [0.43, 3.6, 30.57], [-2.04, 2.76, 29.05], [2.93, 4.56, 29.12], [-0.18, 5.39, 27.58], [1.14, 1.96, 27.36], [3.11, 7.53, 27.68], [0.35, 8.94, 27.54], [-1.91, 8.25, 38.24], [-7.04, 6.21, 38.25], [-0.28, 10.9, 36.73], [-3.78, 10.86, 36.74], [-6.92, 9.06, 36.83], [-4.48, 7.24, 36.79], [-6.93, 6.32, 35.23], [-2.01, 8.15, 35.23], [-5.12, 9.08, 33.72], [-3.83, 5.4, 33.72], [-2.03, 10.89, 33.68], [-4.47, 12.71, 33.68], [-2.02, 8.12, 32.15], [-6.91, 6.33, 32.2], [-0.19, 10.86, 30.58], [-3.73, 10.88, 30.48], [-6.93, 9.12, 30.64], [-4.47, 7.21, 30.61], [-6.97, 6.47, 29.24], [-2.03, 8.11, 29.12], [-5.04, 9.12, 27.77], [-4.27, 5.3, 27.45], [-2.08, 10.79, 27.58], [-4.34, 12.8, 27.66]], "largest_force_eV_per_A": 0.169}, "notes_on_the_results": {"warnings": ["Alone, the slab of SiO₂ has states deep in its gap, as a face that isn't fully reconstructed does. Its bare levels, the dipole and the work may therefore be far from a real surface's, and so may the line-up where the crystals hardly bond.", "The joined cell has rearranged, moving an atom of O in SiO₂ by 1.3 Å, and another search could end elsewhere.", "Alone, the slab of SiO₂ has rearranged, moving an atom of O by 2.1 Å. Its bare levels are that slab's, and the work is measured against it.", "The method joins the film to the table's slab again only where under 0.5 J/m² of work is left, so this joined cell is the search's own, and may not be the lowest. A lower one would have a higher work, and could have another line-up and dipole.", "The comparison with measurements had each search's own bare slabs and joined cell, so it doesn't test a work that is found this way."]}, "run_times": ["structure search with the learned potential PET-MAD and D3 (192 atoms): 624 s on 16 vCPUs (AMD EPYC).", "r²SCAN+rVV10 potentials and edges of a bulk crystal in our DFT code (6 atoms): 6 s on 16 vCPUs (AMD EPYC).", "HSE06 band edges of a bulk crystal in our DFT code (6 atoms): 8 s on 16 vCPUs (AMD EPYC).", "r²SCAN+rVV10 relaxation of a slab in our DFT code, 7 runs (48 to 192 atoms): 61 to 2,520 s each on 16 vCPUs (Intel Xeon).", "r²SCAN+rVV10 single point of a slab in our DFT code, 7 runs (48 to 192 atoms): 85 to 856 s each on 16 vCPUs (Intel Xeon).", "r²SCAN+rVV10 single point of the table's slab in our DFT code (144 atoms): 237 s on 16 vCPUs (Intel Xeon).", "HSE06 band edges of SiO₂, at listed points and over the zone, in our DFT code (6 atoms): 9 s on 16 vCPUs (AMD EPYC)."]}